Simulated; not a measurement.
{"series": "Adsorption of the compounds MMe3 on bare bixbyite Y₂O₃(111)", "what_changes": "the central atom M", "about": "These values are gathered from the members' own records, and the series may have further members that aren't given here. A pair of members is compared in the methods that have both. The methods disagree on it if two put it in opposite orders, each by more than any stated margin, and it's otherwise too close to tell if one is within that margin. Signs are counted likewise. A percentage is null where the mean size is within the margin. Agreement between methods doesn't show that they're right.", "quantities": [{"quantity": "adsorption energy, in eV", "methods_and_checks": ["Plane-wave PAW DFT, with one adsorbate in a periodic slab's cell. A learned potential proposed the poses, r²SCAN+rVV10 relaxed the best, and the other functionals took its lowest structure, which they relaxed again on metals and left as it was elsewhere, so another form may be lower in them. Each value is for the lowest structure found in which the adsorbate stays whole, counted from the clean slab and the free adsorbate, and is negative for binding. A member that reacted in every start, or in effect in its lowest structure, is missing. Reactions weren't searched for and no barrier was calculated, so a member with no remark on a lower product may be only metastable too. Members can also differ in their cell, as each one's coverage shows, and unlike surfaces in their slab's thickness and in how fully they're ended."], "members": [{"member": "AlMe3", "note": "0.5 per nm²; Al bonded to the surface's O at 1.80 Å; counted from the monomer, though its vapour can be largely dimers; its class is unchecked against measurements", "r²SCAN+rVV10": -2.93, "rev-vdW-DF2": -2.55, "RPBE-D3": -2.46, "HSE06-D3": -3.09, "ωB97M-V": -2.95}, {"member": "GaMe3", "note": "0.5 per nm²; Ga bonded to the surface's O at 1.94 Å; its class is unchecked against measurements", "r²SCAN+rVV10": -2.19, "rev-vdW-DF2": -1.82, "RPBE-D3": -1.71, "HSE06-D3": -2.32, "ωB97M-V": -2.19}, {"member": "InMe3", "note": "0.5 per nm²; In bonded to the surface's O at 2.17 Å; its class is unchecked against measurements", "r²SCAN+rVV10": -2.12, "rev-vdW-DF2": -1.74, "RPBE-D3": -1.64, "HSE06-D3": -2.24, "ωB97M-V": -2.14}], "agreement": {"margin": 0.05, "all methods": {"on_each_member's_sign": {"agree": 3, "disagree": 0}, "on_each_pair's_order": {"agree": 2, "disagree": 0, "too_close_to_tell": 1}}, "rev-vdW-DF2 against r²SCAN+rVV10": {"on_each_member's_sign": {"agree": 3, "disagree": 0}, "on_each_pair's_order": {"agree": 3, "disagree": 0}, "mean_difference": 0.377, "mean_absolute_difference_as_percent_of_the_mean_size": 15.6, "mean_absolute_difference_in_changes_between_members_as_percent_of_their_mean_size": 1.2}, "RPBE-D3 against r²SCAN+rVV10": {"on_each_member's_sign": {"agree": 3, "disagree": 0}, "on_each_pair's_order": {"agree": 3, "disagree": 0}, "mean_difference": 0.477, "mean_absolute_difference_as_percent_of_the_mean_size": 19.8, "mean_absolute_difference_in_changes_between_members_as_percent_of_their_mean_size": 1.2}, "HSE06-D3 against r²SCAN+rVV10": {"on_each_member's_sign": {"agree": 3, "disagree": 0}, "on_each_pair's_order": {"agree": 3, "disagree": 0}, "mean_difference": -0.137, "mean_absolute_difference_as_percent_of_the_mean_size": 5.7, "mean_absolute_difference_in_changes_between_members_as_percent_of_their_mean_size": 4.9}, "ωB97M-V against r²SCAN+rVV10": {"on_each_member's_sign": {"agree": 3, "disagree": 0}, "on_each_pair's_order": {"agree": 2, "disagree": 0, "too_close_to_tell": 1}, "mean_difference": -0.0133, "mean_absolute_difference_as_percent_of_the_mean_size": 0.6, "mean_absolute_difference_in_changes_between_members_as_percent_of_their_mean_size": 2.5}}}]}